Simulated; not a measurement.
{"material": "Fm-3m VH₂(110) on P6₃/m AcBr₃(10-11)", "family": "metals on semiconductors and insulators", "design": {"substrate": "AcBr3", "film": "VH2", "fit": 1}, "method": "One abrupt interface between two stoichiometric slabs in vacuum, at 0 K, with the film strained to the substrate. Indices are on the axes of each space group's standard setting. Each crystal was relaxed beforehand in r²SCAN+rVV10 in VASP. The learned potential PET-MAD ranked its faces and endings, and with D3 chose the arrangement, and but for magnetic metals and some other magnets set the film's thinning and inner displacements and each slab's far face, which DFT holds as they are. r²SCAN+rVV10 in our DFT code (PAW, 480 eV, dipole correction) relaxed up to 6 Å on each side of the interface, and the same atoms of each slab alone, for up to three pairs of endings. The values are those of the pair with the highest work of separation less the cost of its two cuts, which is the potential's less what the bare slabs gain in DFT. Band edges are those of the unstrained bulk crystals in HSE06, plus any spin–orbit shift from r²SCAN in VASP, lined up by the atoms' potentials in each slab's middle, and followed to the interface along any field there.", "check_against_measurements": {"summary": "The barriers were compared with published measurements on 249 pairs, whatever face was measured and with a pair's two barriers related by its measured gap, and were 0.45 eV off for electrons and 0.53 for holes (root mean square), with the largest misses on wide gaps. Their differences between two substrates under one metal beat predicting none, though for electrons only narrowly without the gaps of over 5 eV, but those between two metals on one substrate didn't: they were 0.44 eV off against 0.38, though 70% of those measured at 0.2 eV or more had the right sign. The works were compared with those of 62 pairs, mostly from liquid drops on ceramics or glass and then raised by 28% (the median by which the solid metals' calculated surface energies exceed their liquids' measured surface tensions), and were 0.76 J/m² too high on average, most of all on nitrides, SiC and diamond, and their differences were worse than predicting none (1.04 against 0.54 J/m²). The dipole is unchecked. Where two metals' barriers were calculated to differ by 0.65 eV or more, the measured difference was typically a third of that, so a ranking of metals is the calculation's, and may not hold in real contacts. The 25 electron barriers that were calculated at 0.6 eV or less, with 1.5 eV or more for holes, were 0.5 eV too low on average. About a fifth of the library was added after this comparison: most of its magnets, ordered alloys and semimetals, every crystal of over 24 atoms, and those with Pr, Nd or a noble gas. Eleven electron barriers with those metals, seven of them Cr's, were then 0.77 eV off, or 0.43 without Cr on BN, which was 2.2 eV too low. Three more were stopped unfinished.", "properties": {"electron barrier": {"bar": "missed, with an error in a change of substrate of 0.63 eV, against a bar of 0.40 and 1.31 for predicting no change", "least_change_taken_as_resolved": "0.65 eV"}, "hole barrier": {"bar": "missed, with an error in a change of substrate of 0.80 eV, against a bar of 0.40 and 1.71 for predicting no change", "least_change_taken_as_resolved": "0.8 eV"}}, "failed": {"a barrier's change between two metals on one substrate": "an error of 0.44 eV, against a bar of 0.40 and 0.38 for predicting no change", "work of separation": "an error in a change of 1.04 J/m², against a bar of 0.45 and 0.54 for predicting no change"}}, "known_limit": "Against measurements of liquid metals on crystals with a gap, this method's works of separation did worse than predicting no change. They are those of ideal, clean faces, and can be many times the measured ones, above all on diamond, SiC and nitrides.", "warnings": ["VH₂ is taken to have no magnetic order, and so has no spin here, whether or not r²SCAN would give it a moment.", "Nothing tests how far the two crystals would react in time, or whether this interface could be grown. Other faces, endings or oxygen contents can give very different values."], "caution": "Some of these results are doubtful; see the notes after them.", "substrate": {"formula": "AcBr3", "space_group": "P6_3/m", "lattice_lengths_A": [8.083, 8.083, 4.706], "face": "(10-11)", "cells_in_the_ending": 1, "outer_planes_before_relaxing": "Br, Br at 0.5 Å, AcBr at 1.4 Å, AcBr at 2.2 Å", "on_the_relaxed_bare_face": "each element's outermost atom lies at a depth of 0.0 Å for Br and 1.5 Å for Ac", "hse06_gap_eV": 4.93, "r2scan_rvv10_gap_without_spin_orbit_coupling_eV": 4.54, "spin_orbit_coupling_included": true, "bare_ionisation_energy_eV": 7.72, "bare_electron_affinity_eV": 2.79}, "film": {"formula": "VH2", "space_group": "Fm-3m", "lattice_lengths_A": [4.182, 4.182, 4.182], "face": "(110)", "cells_in_the_ending": 1, "outer_planes_before_relaxing": "VH₂, VH₂ at 1.5 Å, VH₂ at 3.0 Å", "on_the_relaxed_bare_face": "each element's outermost atom lies at a depth of 0.0 Å for H and 0.4 Å for V", "note": "The lattice lengths are the unstrained crystal's, and the bare levels the strained film's.", "bare_work_function_eV": 3.9}, "fit": "6 cells of VH₂(110) on 1 of AcBr₃(10-11), with [001] along [1-210], in 68.2 Å² and 166 atoms; the film is strained by −3.4% and −4.9% in the plane and +2.7% along its normal", "values": {"electron_barrier_eV": 1.77, "hole_barrier_eV": 3.16, "work_of_separation_J_per_m2": 0.69, "shortest_distance_across_A": 2.5, "interface_dipole_eV": -0.66}, "standard_errors": {}, "definitions": {"electron_barrier_eV": "The substrate's conduction edge less the Fermi level.", "hole_barrier_eV": "The Fermi level less the substrate's valence edge.", "work_of_separation_J_per_m2": "The energy to part the interface into two relaxed slabs, with the film still strained.", "shortest_distance_across_A": "The shortest distance between an atom of the substrate and one of the film.", "interface_dipole_eV": "How far joining raises the film's levels against the substrate's, from where a common vacuum level puts them."}, "search": ["the learned potential PET-MAD, with D3's dispersion, relaxed 32 placings, and has a work of separation of 0.87 J/m² for this one", "AcBr₃ ends, before relaxing and in one cell of its face, in Br, Br at 0.5 Å, AcBr at 1.4 Å, AcBr at 2.2 Å", "VH₂ ends, before relaxing and in one cell of its face, in VH₂, VH₂ at 1.5 Å, VH₂ at 3.0 Å"], "other_endings": [], "bonding": "shortest distance across 2.50 Å (V–Br, the film's atom first); contacts within 1.17 times their covalent radii and 0.7 Å of both atoms' shortest: V–Br 4.4 per nm² at 2.50–2.75 Å, H–Ac 4.4 per nm² at 2.74–2.87 Å, V–Ac 1.5 per nm² at 3.43 Å", "structure": {"cell_A": [[8.083, 0.0, 0.0], [4.042, 8.435, 0.0], [0.0, 0.0, 43.2]], "symbols": "Br Br Br Ac Ac Br Br Br Br Br Br Ac Ac Br Br Br Br Br Br Ac Ac Br Br Br Br Br Br Ac Ac Br Br Br Br Br Br Ac Ac Br Br Br V H H V H H V H H V H H V H H V H H V H H V H H V H H V H H V H H V H H V H H V H H V H H V H H V H H V H H V H H V H H V H H V H H V H H V H H V H H V H H V H H V H H V H H V H H V H H V H H V H H V H H V H H V H H V H H V H H V H H V H H V H H V H H", "substrate_atoms": 40, "positions_from_the_learned_potential_A": [[10.27, 6.24, 6.67], [8.56, 2.44, 6.78], [7.01, 7.64, 7.56], [4.07, 8.09, 8.28], [8.14, 4.9, 8.73], [4.89, 5.02, 8.93], [6.7, 2.04, 9.79], [9.96, 6.97, 10.32], [2.12, 3.14, 10.43], [5.45, 8.04, 11.06], [7.28, 5.04, 11.83], [4.04, 5.28, 11.98], [8.08, 2.03, 12.63], [4.89, 2.32, 12.82], [10.83, 7.72, 13.62], [9.97, 4.19, 14.08], [2.15, 0.51, 14.44], [5.34, 5.41, 14.9], [7.23, 2.37, 15.7], [4.04, 2.66, 15.89], [4.04, 7.84, 16.54], [8.93, 8.13, 16.73], [2.74, 5.09, 17.52], [1.89, 1.56, 17.98], [6.19, 6.32, 18.35], [5.34, 2.78, 18.81], [11.27, 8.18, 19.6], [4.04, 0.03, 19.79], [4.04, 5.19, 20.4], [8.91, 5.54, 20.64], [2.65, 2.48, 21.45], [5.95, 7.36, 21.83], [6.2, 3.67, 22.17], [5.37, 0.32, 22.82], [3.13, 5.69, 23.39], [8.19, 6.07, 23.74], [3.96, 2.73, 24.31], [8.94, 3.12, 24.78], [2.38, 0.02, 25.1], [5.79, 5.09, 25.18], [5.0, 5.55, 36.15], [6.05, 6.96, 36.52], [8.0, 6.96, 36.53], [7.02, 6.95, 34.93], [8.04, 5.55, 34.79], [6.01, 5.55, 34.79], [5.0, 5.54, 33.3], [6.08, 6.95, 33.35], [7.97, 6.95, 33.35], [7.03, 6.95, 31.81], [8.08, 5.54, 31.81], [5.97, 5.54, 31.81], [5.0, 5.54, 30.32], [6.06, 6.94, 30.3], [7.97, 6.96, 30.29], [7.0, 6.96, 28.75], [8.04, 5.57, 28.85], [5.97, 5.52, 28.81], [4.87, 5.39, 27.48], [5.87, 6.89, 27.37], [7.7, 7.04, 27.13], [9.04, 5.55, 36.15], [10.09, 6.96, 36.52], [3.96, 6.96, 36.53], [11.07, 6.95, 34.93], [4.0, 5.55, 34.79], [10.05, 5.55, 34.79], [9.05, 5.54, 33.3], [10.12, 6.95, 33.35], [3.93, 6.95, 33.35], [11.07, 6.95, 31.81], [4.04, 5.54, 31.81], [10.01, 5.54, 31.81], [9.04, 5.56, 30.32], [10.12, 6.96, 30.26], [3.93, 6.95, 30.28], [10.99, 6.96, 28.64], [3.93, 5.57, 28.9], [9.98, 5.57, 28.8], [9.0, 5.94, 27.41], [9.46, 6.97, 25.99], [3.86, 6.92, 27.06], [9.04, 8.36, 36.15], [6.05, 1.33, 36.52], [8.0, 1.34, 36.53], [7.02, 1.33, 34.93], [12.08, 8.36, 34.79], [10.05, 8.36, 34.79], [9.05, 8.36, 33.3], [6.08, 1.33, 33.35], [7.97, 1.33, 33.35], [7.03, 1.33, 31.81], [4.04, 8.36, 31.81], [10.01, 8.36, 31.81], [9.03, 8.36, 30.25], [6.08, 1.31, 30.28], [7.98, 1.33, 30.29], [7.01, 1.29, 28.69], [12.06, 8.33, 28.85], [9.95, 8.37, 28.59], [8.94, 8.4, 27.16], [5.47, 1.47, 26.08], [7.89, 1.4, 27.1], [5.0, 8.36, 36.15], [2.01, 1.33, 36.52], [3.96, 1.34, 36.53], [2.98, 1.33, 34.93], [8.04, 8.36, 34.79], [6.01, 8.36, 34.79], [5.0, 8.36, 33.3], [2.04, 1.33, 33.35], [3.93, 1.33, 33.35], [2.98, 1.33, 31.81], [8.08, 8.36, 31.81], [5.97, 8.36, 31.81], [5.01, 8.35, 30.32], [2.02, 1.34, 30.3], [3.93, 1.32, 30.29], [2.95, 1.36, 28.74], [8.04, 8.38, 28.72], [5.95, 8.37, 28.79], [4.91, 8.39, 27.42], [1.83, 1.45, 27.31], [3.66, 1.34, 27.1], [5.0, 2.74, 36.15], [6.05, 4.15, 36.52], [8.0, 4.15, 36.53], [7.02, 4.14, 34.93], [8.04, 2.74, 34.79], [6.01, 2.74, 34.79], [5.0, 2.73, 33.3], [6.08, 4.14, 33.35], [7.97, 4.14, 33.35], [7.03, 4.14, 31.81], [8.08, 2.73, 31.81], [5.97, 2.73, 31.81], [5.0, 2.73, 30.34], [6.07, 4.12, 30.31], [8.0, 4.15, 30.31], [7.05, 4.12, 28.76], [8.04, 2.7, 28.88], [6.01, 2.71, 28.87], [4.95, 2.39, 27.53], [5.92, 3.94, 27.43], [7.9, 4.38, 27.2], [9.04, 2.74, 36.15], [2.01, 4.15, 36.52], [3.96, 4.15, 36.53], [2.98, 4.14, 34.93], [4.0, 2.74, 34.79], [1.96, 2.74, 34.79], [9.05, 2.73, 33.3], [2.04, 4.14, 33.35], [3.93, 4.14, 33.35], [2.98, 4.14, 31.81], [4.04, 2.73, 31.81], [1.93, 2.73, 31.81], [9.05, 2.74, 30.33], [2.03, 4.16, 30.27], [3.93, 4.13, 30.28], [2.93, 4.16, 28.67], [3.96, 2.77, 28.91], [1.89, 2.76, 28.79], [8.91, 2.94, 27.43], [10.01, 4.35, 27.16], [3.92, 3.9, 27.05]], "relaxed_positions_A": [[10.27, 6.24, 6.67], [8.56, 2.44, 6.78], [7.01, 7.64, 7.56], [4.07, 8.09, 8.28], [8.14, 4.9, 8.73], [4.89, 5.02, 8.93], [6.7, 2.04, 9.79], [9.96, 6.97, 10.32], [2.12, 3.14, 10.43], [5.45, 8.04, 11.06], [7.28, 5.04, 11.83], [4.04, 5.28, 11.98], [8.08, 2.03, 12.63], [4.89, 2.32, 12.82], [10.83, 7.72, 13.62], [9.97, 4.19, 14.08], [2.15, 0.51, 14.44], [5.34, 5.41, 14.9], [7.23, 2.37, 15.7], [4.04, 2.66, 15.89], [4.04, 7.84, 16.54], [8.93, 8.13, 16.73], [2.74, 5.09, 17.52], [1.89, 1.56, 17.98], [6.19, 6.32, 18.35], [5.34, 2.78, 18.81], [11.27, 8.18, 19.6], [4.04, 0.03, 19.79], [4.05, 5.2, 20.42], [8.93, 5.54, 20.61], [2.69, 2.47, 21.44], [5.94, 7.36, 21.8], [6.2, 3.69, 22.19], [5.34, 0.26, 22.8], [3.09, 5.6, 23.42], [8.13, 5.97, 23.66], [3.95, 2.64, 24.37], [8.9, 3.02, 24.77], [2.37, -0.05, 25.09], [5.77, 5.05, 25.21], [5.0, 5.56, 36.28], [6.05, 6.96, 36.65], [8.0, 6.96, 36.65], [7.03, 6.96, 35.05], [8.05, 5.55, 34.92], [6.01, 5.55, 34.92], [5.01, 5.55, 33.42], [6.08, 6.95, 33.47], [7.97, 6.95, 33.47], [7.03, 6.95, 31.94], [8.08, 5.55, 31.94], [5.97, 5.55, 31.94], [5.0, 5.52, 30.43], [6.06, 6.94, 30.42], [7.96, 6.98, 30.39], [6.98, 6.95, 28.88], [8.06, 5.58, 28.94], [5.95, 5.5, 28.89], [4.86, 5.34, 27.52], [5.9, 6.83, 27.4], [7.78, 6.98, 27.28], [9.04, 5.56, 36.28], [10.09, 6.96, 36.65], [3.96, 6.96, 36.65], [11.07, 6.96, 35.05], [4.0, 5.55, 34.92], [10.05, 5.55, 34.92], [9.05, 5.55, 33.42], [10.12, 6.95, 33.47], [3.93, 6.95, 33.47], [11.07, 6.95, 31.94], [4.04, 5.55, 31.94], [10.01, 5.55, 31.94], [9.06, 5.58, 30.44], [10.15, 6.98, 30.37], [3.94, 6.94, 30.39], [11.08, 6.97, 28.79], [3.97, 5.53, 28.97], [10.02, 5.6, 28.92], [9.06, 5.79, 27.52], [9.36, 6.9, 26.07], [3.86, 6.87, 27.12], [9.04, 8.37, 36.28], [6.05, 1.34, 36.65], [8.0, 1.34, 36.65], [7.03, 1.34, 35.05], [12.09, 8.36, 34.92], [10.05, 8.37, 34.92], [9.05, 8.36, 33.42], [6.08, 1.33, 33.47], [7.97, 1.33, 33.47], [7.03, 1.33, 31.94], [4.04, 8.36, 31.94], [10.01, 8.36, 31.94], [9.06, 8.36, 30.36], [6.1, 1.31, 30.39], [7.99, 1.34, 30.4], [7.06, 1.28, 28.82], [12.15, 8.33, 28.88], [10.01, 8.36, 28.75], [9.01, 8.33, 27.34], [5.5, 1.37, 26.24], [7.9, 1.4, 27.19], [5.0, 8.37, 36.28], [2.01, 1.34, 36.65], [3.96, 1.34, 36.65], [2.99, 1.34, 35.05], [8.05, 8.36, 34.92], [6.01, 8.37, 34.92], [5.01, 8.36, 33.42], [2.04, 1.33, 33.47], [3.93, 1.33, 33.47], [2.99, 1.33, 31.94], [8.08, 8.36, 31.94], [5.97, 8.36, 31.94], [5.01, 8.36, 30.42], [2.03, 1.35, 30.39], [3.91, 1.31, 30.38], [2.96, 1.35, 28.81], [8.05, 8.36, 28.84], [5.95, 8.37, 28.85], [4.96, 8.34, 27.43], [1.83, 1.45, 27.32], [3.7, 1.29, 27.16], [5.0, 2.74, 36.28], [6.05, 4.15, 36.65], [8.0, 4.15, 36.65], [7.03, 4.15, 35.05], [8.05, 2.74, 34.92], [6.01, 2.74, 34.92], [5.01, 2.74, 33.42], [6.08, 4.14, 33.47], [7.97, 4.14, 33.47], [7.03, 4.14, 31.94], [8.08, 2.74, 31.94], [5.97, 2.74, 31.94], [5.0, 2.71, 30.44], [6.09, 4.11, 30.4], [7.99, 4.17, 30.41], [7.07, 4.13, 28.85], [8.08, 2.72, 28.93], [6.04, 2.69, 28.97], [4.94, 2.43, 27.65], [5.96, 3.93, 27.47], [7.89, 4.41, 27.18], [9.04, 2.74, 36.28], [2.01, 4.15, 36.65], [3.96, 4.15, 36.65], [2.99, 4.15, 35.05], [4.0, 2.74, 34.92], [1.97, 2.74, 34.92], [9.05, 2.74, 33.42], [2.04, 4.14, 33.47], [3.93, 4.14, 33.47], [2.99, 4.14, 31.94], [4.04, 2.74, 31.94], [1.93, 2.74, 31.94], [9.06, 2.76, 30.44], [2.04, 4.17, 30.38], [3.91, 4.12, 30.38], [2.91, 4.15, 28.78], [3.94, 2.77, 28.99], [1.86, 2.75, 28.83], [8.9, 2.97, 27.42], [10.07, 4.32, 27.16], [4.0, 3.79, 26.91]], "largest_force_eV_per_A": 0.048}, "notes_on_the_results": {"warnings": ["The joined cell has rearranged, moving an atom of H in VH₂ by 1.5 Å, and another search could end elsewhere."]}, "run_times": ["structure search with the learned potential PET-MAD and D3 (166 atoms): 492 s on 16 vCPUs (AMD EPYC).", "r²SCAN+rVV10 potentials and edges of a bulk crystal in our DFT code (8 atoms): 7 s on 16 vCPUs (Intel Xeon).", "HSE06 band edges of a bulk crystal in our DFT code (8 atoms): 58 s on 16 vCPUs (AMD EPYC).", "r²SCAN+rVV10 relaxation of a slab in our DFT code, 2 runs (40 to 166 atoms): 119 to 1,437 s each on 16 vCPUs (AMD EPYC).", "r²SCAN+rVV10 single point of a slab in our DFT code, 2 runs (40 to 166 atoms): 227 to 3,958 s each on 16 vCPUs (AMD EPYC, Intel Xeon).", "r²SCAN+rVV10 relaxation of a slab in our DFT code (126 atoms): 94 s on 16 vCPUs (AMD EPYC).", "r²SCAN+rVV10 single point of a slab in our DFT code (126 atoms): 101 s on 16 vCPUs (AMD EPYC)."]}